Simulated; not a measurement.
{"subject": "Diffusion of N along the Σ5 (001) twist boundary of Mo (bcc)", "series": ["Solutes and the host's own atoms diffusing along the Σ5 (001) twist boundary of Mo (bcc), in which the moving element changes", "Diffusion of N along grain boundaries of Mo (bcc), in which the boundary changes", "Diffusion of N along the Σ5 (001) twist boundary of metals, in which the host changes"], "method": "Plane-wave PAW r²SCAN, at a cutoff of 510 eV, with no spin–orbit coupling, zero-point energy, tunnelling or entropy. The periodic cell has 164 sites and one defect, 10.0 Å from its images. Its size is fixed, as are the atoms at its second boundary, 13.1 Å away. The perfect crystal's cell has 128 sites, and meshes that are about as dense. A learned potential proposed the defect's forms and the hops between them, some of several atoms at once, within about 4.5 Å of the boundary. An optimiser of ours then relaxed on r²SCAN's forces the forms that might be lowest, and the forms and saddles of the lowest routes, aiming at 0.03 eV/Å, on 4 k-points and with a Gaussian smearing of 0.25 eV. Those runs had no spin. Hops in which atoms pass from site to site in a ring round the cell were left out. Each relaxed hop was traced from end to end, in steps that move no atom by more than about 1 Å, so a short one may have no points but its ends and its top. No frequencies were calculated. Each energy is a single point on 22 k-points, with a search for lower electronic states, extrapolated from a smearing of 0.15 eV. There the program solves a few k-points and interpolates to the rest, and the search's trials take a coarser mesh. The other methods are such single points on r²SCAN's deciding structures, on 22 k-points, scaled to their own volume of Mo: PBEsol (480 eV, lengths × 0.9932) and RPBE (480 eV, lengths × 1.008). Lengths, charges and moments are r²SCAN's. A route is a chain of hops that carries N on without end, at least partly along the named direction, and its migration barrier is its highest point over that defect's lowest form. Each activation energy counts from the lowest state in its own cell, so where the boundary binds the mover it can have a higher one than the crystal and still carry more. An activation energy adds the cost of forming that defect from the lowest state of N in the same cell, with the host's atoms taken from or given to the perfect crystal. N was made to travel only as an interstitial.", "known_errors": "In random cases without a gap, a second search, twice as hard and on another potential, changed the easiest direction's value by 0.03 eV on average (2% of the mean value), and by over 0.1 eV in 4 of 32, and the other direction's by 0.02 eV on average (1% of the mean value), and by over 0.1 eV in 3 of 32. In tests, mostly of metals' grain boundaries, a new search in a cell of about twice the area changed the easiest direction's value by 0.15 eV on average (8% of the mean value), and by over 0.1 eV in 7 of 12, and the other direction's by 0.13 eV on average (6% of the mean value), and by over 0.1 eV in 3 of 11. One ordered boundary or interface at 0 K isn't a real one, which is more disordered and has many routes.", "lab_check": "This sort missed its lab check, of activation energies in metals. Differences between guests in one metal were off by 0.41 eV, or 148% of their measured size. Differences between metals' self-diffusion were off by 0.50 eV, or 54% of their measured size. Most guests' measurements are of the triple product, which includes segregation, and were compared with the route's top over the guest in the perfect crystal. The median of three of our higher-energy boundaries stood for a polycrystal. Each was taken in its easiest direction, though a real polycrystal needs the harder ones too.", "clean_boundary": {"method": "r²SCAN", "crystal": "bcc", "sigma": 5, "disorientation_deg": 36.87, "energy_J_m2": 2.285, "excess_volume_A": 0.18, "work_of_separation_J_m2": 4.71, "roomiest_hole_radius_A": 2.09, "roomiest_hole_radius_in_the_bulk_A": 1.76, "repeat_in_coincidence_cells": 1, "found_by": "A search of 1,030 trials on interatomic potentials, ranked by the learned PET-MAD, varied the grains' slide, the boundary's number of atoms and its repeat, at the crystal's composition. r²SCAN relaxed the lowest candidates, and this is the lowest of those that ended soundly, or the simplest that ties with it. Another form lies within 3% of its energy."}, "in_the_perfect_crystal": [{"defect": "N on a site", "searched": {"PET-MAD": {"starts": 5, "forms": 1}, "r²SCAN": {"forms": 1}}, "forms": [{"form": "A", "N": {"neighbours_A": {"Mo": [2.03, 2.12, 2.12, 2.12, 2.12]}, "next_atom_beyond_those_A": 3.45, "Voronoi_volume_A3": 12.8, "from_the_nearest_Mo_site_A": 1.37, "Bader_charge_e": -1.41}, "over_the_lowest_form_eV": {"r²SCAN": 0.0}}], "lowest_form_over_the_lowest_state_of_N_here_eV": {"r²SCAN": 1.05, "PBEsol": 0.96, "RPBE": 0.87}}, {"defect": "N as an interstitial", "searched": {"PET-MAD": {"starts": 18, "forms": 1, "paths": 10}, "r²SCAN": {"forms": 1, "paths": 1}}, "forms": [{"form": "A", "N": {"neighbours_A": {"Mo": [1.93, 1.93, 2.19, 2.19, 2.19, 2.19]}, "next_atom_beyond_those_A": 3.54, "Voronoi_volume_A3": 9.2, "Bader_charge_e": -1.54}, "over_the_lowest_form_eV": {"r²SCAN": 0.0}}], "lowest_form_over_the_lowest_state_of_N_here_eV": {"r²SCAN": 0.0, "PBEsol": 0.0, "RPBE": 0.0}, "main_hops": [{"hop": 1, "between_forms": ["A", "A"], "atoms_that_move_A": [["N", 1.57]], "N_at_the_top": {"neighbours_A": {"Mo": [1.95, 1.95, 1.95, 1.95]}, "next_atom_beyond_those_A": 2.87, "Voronoi_volume_A3": 10.0, "Bader_charge_e": -1.44}, "top_over_its_two_ends_eV": {"r²SCAN": [0.79, 0.79]}, "top_over_the_lowest_form_eV": {"r²SCAN": 0.79}}], "lowest_route_in_any_direction": {"hops_in_a_repeat": 2, "repeat_A": 3.15, "highest_hop": 1, "migration_barrier_eV": {"r²SCAN": 0.79, "PBEsol": 0.79, "RPBE": 0.68}}}], "at_the_boundary": [{"defect": "N on a site", "searched": {"PET-OMAD": {"starts": 30, "forms": 14}, "r²SCAN": {"forms": 2}}, "forms": [{"form": "A", "N": {"height_A": 0.25, "neighbours_A": {"Mo": [2.04, 2.05, 2.06, 2.11, 2.18]}, "next_atom_beyond_those_A": 3.24, "Voronoi_volume_A3": 11.6, "from_the_nearest_Mo_site_A": 1.43, "Bader_charge_e": -1.47}, "host_atoms_well_off_their_sites": 1, "over_the_lowest_form_eV": {"r²SCAN": 0.0}}], "lowest_form_over_the_lowest_state_of_N_here_eV": {"r²SCAN": 1.77, "PBEsol": 1.91, "RPBE": 1.7}}, {"defect": "N as an interstitial", "searched": {"PET-OMAD": {"starts": 159, "forms": 41, "paths": 281}, "r²SCAN": {"forms": 5, "paths": 3, "further_tops_looked_at": 8}}, "forms": [{"form": "A", "N": {"height_A": 0.27, "neighbours_A": {"Mo": [2.1, 2.1, 2.21, 2.22, 2.22, 2.33, 2.33]}, "next_atom_beyond_those_A": 3.58, "Voronoi_volume_A3": 10.0, "Bader_charge_e": -1.5}, "over_the_lowest_form_eV": {"r²SCAN": 0.0}}, {"form": "B", "N": {"height_A": 1.33, "neighbours_A": {"Mo": [2.09, 2.09, 2.19, 2.24, 2.24, 2.34, 2.35]}, "next_atom_beyond_those_A": 3.48, "Voronoi_volume_A3": 10.0, "Bader_charge_e": -1.5}, "over_the_lowest_form_eV": {"r²SCAN": 0.59}}, {"form": "C", "N": {"height_A": 0.0, "neighbours_A": {"Mo": [2.01, 2.02, 2.28, 2.28, 2.33, 2.33, 2.36]}, "next_atom_beyond_those_A": 3.58, "Voronoi_volume_A3": 10.2, "Bader_charge_e": -1.52}, "over_the_lowest_form_eV": {"r²SCAN": 0.98}}, {"form": "D", "N": {"height_A": 0.0, "neighbours_A": {"Mo": [2.02, 2.02, 2.28, 2.28, 2.32, 2.33, 2.36]}, "next_atom_beyond_those_A": 3.58, "Voronoi_volume_A3": 10.2, "Bader_charge_e": -1.52}, "over_the_lowest_form_eV": {"r²SCAN": 0.99}}, {"form": "E", "N": {"height_A": 0.34, "neighbours_A": {"Mo": [1.98, 2.01, 2.12, 2.2, 2.28, 2.38]}, "next_atom_beyond_those_A": 3.3, "Voronoi_volume_A3": 10.6, "Bader_charge_e": -1.48}, "over_the_lowest_form_eV": {"r²SCAN": 1.31}}], "lowest_form_over_the_lowest_state_of_N_here_eV": {"r²SCAN": 0.0, "PBEsol": 0.0, "RPBE": 0.0}, "main_hops": [{"hop": 1, "between_forms": ["D", "E"], "atoms_that_move_A": [["N", 1.07]], "N_at_the_top": {"height_A": 0.34, "neighbours_A": {"Mo": [1.98, 2.01, 2.12, 2.2, 2.28, 2.38]}, "next_atom_beyond_those_A": 3.3, "Voronoi_volume_A3": 10.6, "Bader_charge_e": -1.48}, "top": "Its higher end, as no barrier was found between the two.", "top_over_its_two_ends_eV": {"r²SCAN": [0.32, 0.0]}, "top_over_the_lowest_form_eV": {"r²SCAN": 1.31}}, {"hop": 2, "between_forms": ["C", "B"], "atoms_that_move_A": [["N", 2.29]], "N_at_the_top": {"height_A": 0.75, "neighbours_A": {"Mo": [1.96, 1.97, 2.09, 2.13]}, "next_atom_beyond_those_A": 2.75, "Voronoi_volume_A3": 10.9, "Bader_charge_e": -1.4}, "top_over_its_two_ends_eV": {"r²SCAN": [0.79, 1.18]}, "top_over_the_lowest_form_eV": {"r²SCAN": 1.76}}, {"hop": 3, "between_forms": ["E", "B"], "atoms_that_move_A": [["N", 1.68]], "N_at_the_top": {"height_A": 0.76, "neighbours_A": {"Mo": [1.96, 1.97, 2.09, 2.13]}, "next_atom_beyond_those_A": 2.74, "Voronoi_volume_A3": 10.9, "Bader_charge_e": -1.4}, "top_over_its_two_ends_eV": {"r²SCAN": [0.46, 1.19]}, "top_over_the_lowest_form_eV": {"r²SCAN": 1.77}}], "lowest_route_along_[310]": {"hops_in_a_repeat": 6, "repeat_A": {"[310]": 4.98, "[-130]": 4.98}, "highest_hop": 3, "migration_barrier_eV": {"r²SCAN": 1.77, "PBEsol": 1.71, "RPBE": 1.57}}, "lowest_route_along_[-130]": {"hops_in_a_repeat": 6, "repeat_A": {"[310]": 4.98, "[-130]": 4.98}, "highest_hop": 3, "migration_barrier_eV": {"r²SCAN": 1.77, "PBEsol": 1.71, "RPBE": 1.57}}}], "result": {"in the perfect crystal": {"carried_in_r²SCAN_by": "N as an interstitial", "activation_energy_eV": {"r²SCAN": 0.79, "PBEsol": 0.79, "RPBE": 0.68}}, "along [310]": {"carried_in_r²SCAN_by": "N as an interstitial", "activation_energy_eV": {"r²SCAN": 1.77, "PBEsol": 1.71, "RPBE": 1.57}}, "along [-130]": {"carried_in_r²SCAN_by": "N as an interstitial", "activation_energy_eV": {"r²SCAN": 1.77, "PBEsol": 1.71, "RPBE": 1.57}}, "segregation_energy_eV_negative_if_bound": {"r²SCAN": -2.69, "PBEsol": -2.6, "RPBE": -2.43}, "easiest_top_over_the_lowest_state_in_the_perfect_crystal_eV": {"r²SCAN": -0.92, "PBEsol": -0.89, "RPBE": -0.85}, "easiest_direction_less_the_perfect_crystal_eV": {"r²SCAN": 0.98, "PBEsol": 0.92, "RPBE": 0.89}, "agreement": "The methods agree on the sign. In r²SCAN, PBEsol and RPBE the activation energy is higher along the boundary. They span 0.09 eV, or 9% of the largest.", "with_the_segregation_energy_counted": {"about": "That difference plus the segregation energy is the change in the activation energy of the flux of N, while it's dilute and in equilibrium with the perfect crystal. A strongly bound one soon fills its sites, and then gains less.", "easiest_direction_less_the_perfect_crystal_eV": {"r²SCAN": -1.71, "PBEsol": -1.69, "RPBE": -1.54}, "agreement": "The methods agree on the sign. In r²SCAN, PBEsol and RPBE that flux has a lower activation energy along the boundary. They span 0.17 eV, or 10% of the largest."}, "log10_rates": {"about": "The common logarithm of (kT/h) exp(−E/kT), per second, with that activation energy as E. The prefactor is assumed, and entropies and correlation are left out, so it may be off by a few powers of ten.", "at_100_C": {"easiest direction": {"r²SCAN": -11.0, "PBEsol": -10.2, "RPBE": -8.3, "spread": 2.7}, "perfect crystal": {"r²SCAN": 2.2, "PBEsol": 2.2, "RPBE": 3.7, "spread": 1.5}}, "at_400_C": {"easiest direction": {"r²SCAN": -0.1, "PBEsol": 0.3, "RPBE": 1.4, "spread": 1.5}, "perfect crystal": {"r²SCAN": 7.2, "PBEsol": 7.2, "RPBE": 8.1, "spread": 0.9}}}}, "structures": {"of": "N as an interstitial, at the boundary, relaxed in r²SCAN", "cell_A": [[9.9636, 0.0, 0.0], [0.0, 9.9636, 0.0], [-1.9842, 1.9842, 26.1971]], "boundary_at_z_A": 13.1, "symbols": "Mo Mo Mo Mo Mo Mo Mo Mo Mo Mo Mo Mo Mo Mo Mo Mo Mo Mo Mo Mo Mo Mo Mo Mo Mo Mo Mo Mo Mo Mo Mo Mo Mo Mo Mo Mo Mo Mo Mo Mo Mo Mo Mo Mo Mo Mo Mo Mo Mo Mo Mo Mo Mo Mo Mo Mo Mo Mo Mo Mo Mo Mo Mo Mo Mo Mo Mo Mo Mo Mo Mo Mo Mo Mo Mo Mo Mo Mo Mo Mo Mo Mo Mo Mo Mo Mo Mo Mo Mo Mo Mo Mo Mo Mo Mo Mo Mo Mo Mo Mo Mo Mo Mo Mo Mo Mo Mo Mo Mo Mo Mo Mo Mo Mo Mo Mo Mo Mo Mo Mo Mo Mo Mo Mo Mo Mo Mo Mo Mo Mo Mo Mo Mo Mo Mo Mo Mo Mo Mo Mo Mo Mo Mo Mo Mo Mo Mo Mo Mo Mo Mo Mo Mo Mo Mo Mo Mo Mo Mo Mo Mo Mo Mo Mo N", "lowest_form_A": [[8.54, 0.08, 0.0], [5.4, 1.92, 0.0], [1.43, -0.25, 0.39], [2.55, 2.24, 0.39], [3.64, 0.35, 1.73], [5.33, -3.34, 1.73], [6.58, -0.43, 1.92], [7.37, 2.43, 1.92], [4.48, 3.49, 1.95], [4.99, 2.98, 24.25], [3.92, 5.87, 24.27], [6.05, 0.1, 24.27], [3.14, -1.15, 24.47], [1.84, 2.14, 24.47], [3.74, 1.05, 25.81], [1.25, -0.07, 25.81], [13.52, 5.06, 0.0], [10.38, 6.9, 0.0], [6.41, 4.73, 0.39], [7.53, 7.23, 0.39], [8.62, 5.33, 1.73], [10.31, 1.65, 1.73], [11.56, 4.55, 1.92], [12.35, 7.41, 1.92], [9.46, 8.47, 1.95], [9.97, 7.96, 24.25], [8.91, 10.85, 24.27], [11.03, 5.08, 24.27], [8.13, 3.83, 24.47], [6.83, 7.12, 24.47], [8.72, 6.03, 25.81], [6.23, 4.91, 25.81], [1.5, -0.46, 3.39], [2.48, 2.45, 3.4], [4.48, -1.5, 3.4], [5.46, 1.5, 3.41], [8.49, 0.5, 3.42], [5.48, -3.48, 4.94], [3.49, 0.49, 4.94], [7.47, 2.49, 4.98], [6.48, -0.5, 4.99], [4.49, 3.48, 5.0], [1.49, -0.49, 6.52], [4.49, -1.5, 6.53], [2.49, 2.49, 6.54], [5.48, 1.5, 6.54], [8.47, 0.5, 6.55], [0.49, 1.5, 8.08], [3.48, 0.5, 8.09], [2.49, -2.5, 8.1], [6.48, -0.49, 8.14], [4.49, 3.47, 8.15], [1.46, -0.5, 9.63], [4.52, -1.5, 9.64], [5.48, 1.49, 9.67], [2.5, 2.52, 9.7], [8.46, 0.46, 9.7], [0.5, 1.51, 11.14], [2.62, -2.39, 11.15], [3.36, 0.39, 11.15], [4.65, 3.3, 11.38], [6.31, -0.35, 11.36], [2.43, 2.76, 12.7], [3.55, 5.2, 12.7], [1.24, 0.09, 13.25], [4.74, -2.08, 13.24], [6.7, 2.04, 13.49], [4.21, 0.88, 13.48], [6.14, -0.16, 14.84], [4.83, 3.12, 14.82], [1.94, 1.91, 15.04], [-0.96, 1.1, 15.04], [2.99, -1.0, 15.06], [6.94, 1.98, 16.51], [4.03, 0.99, 16.5], [2.99, 3.98, 16.52], [4.99, -1.99, 16.53], [1.0, -0.01, 16.54], [4.97, 2.99, 18.05], [5.99, -0.01, 18.06], [-0.99, 1.0, 18.1], [2.0, 1.98, 18.1], [2.99, -1.0, 18.1], [6.97, 1.99, 19.65], [2.99, 3.98, 19.65], [3.99, 0.99, 19.65], [4.99, -2.0, 19.66], [1.0, -0.01, 19.67], [4.99, 2.98, 21.2], [5.98, 0.0, 21.21], [3.99, 5.97, 21.22], [1.99, 1.99, 21.26], [3.0, -1.0, 21.26], [6.98, 2.01, 22.78], [3.0, 3.96, 22.79], [0.0, 2.98, 22.79], [3.95, 0.98, 22.8], [1.04, -0.0, 22.8], [6.48, 4.52, 3.39], [7.47, 7.43, 3.4], [9.46, 3.49, 3.41], [10.44, 6.48, 3.41], [13.47, 5.48, 3.42], [10.46, 1.51, 4.94], [8.47, 5.47, 4.94], [12.45, 7.47, 4.98], [11.46, 4.48, 4.99], [9.47, 8.47, 5.0], [6.47, 4.48, 6.54], [9.47, 3.49, 6.54], [7.47, 7.47, 6.54], [10.46, 6.48, 6.54], [13.45, 5.47, 6.55], [5.48, 6.47, 8.08], [8.46, 5.48, 8.1], [7.48, 2.49, 8.11], [11.46, 4.5, 8.15], [9.46, 8.46, 8.14], [6.46, 4.48, 9.67], [9.48, 3.49, 9.68], [10.46, 6.48, 9.67], [7.49, 7.51, 9.7], [13.44, 5.44, 9.7], [5.48, 6.46, 11.14], [7.58, 2.56, 11.18], [8.37, 5.41, 11.18], [9.64, 8.32, 11.36], [11.29, 4.67, 11.39], [7.44, 7.72, 12.69], [8.5, 10.22, 12.69], [6.4, 4.92, 13.1], [9.54, 3.04, 13.1], [11.73, 7.09, 13.48], [9.24, 5.92, 13.49], [11.12, 4.84, 14.82], [9.81, 8.13, 14.84], [6.94, 6.86, 15.04], [4.05, 6.05, 15.04], [7.98, 3.98, 15.04], [11.92, 6.97, 16.5], [9.01, 5.98, 16.51], [7.97, 8.96, 16.53], [9.96, 3.01, 16.52], [5.99, 4.96, 16.52], [9.96, 7.97, 18.05], [10.97, 4.98, 18.05], [3.99, 5.98, 18.1], [6.98, 6.96, 18.1], [7.97, 3.98, 18.11], [11.96, 6.97, 19.64], [7.98, 8.96, 19.66], [8.97, 5.97, 19.66], [9.97, 2.99, 19.66], [5.98, 4.97, 19.66], [9.97, 7.97, 21.2], [10.96, 4.98, 21.21], [8.97, 10.95, 21.22], [6.97, 6.97, 21.26], [7.99, 3.98, 21.26], [11.96, 6.99, 22.78], [7.98, 8.94, 22.79], [4.99, 7.96, 22.79], [8.93, 5.97, 22.8], [6.02, 4.98, 22.8], [2.99, -1.0, 12.83]], "top_of_the_easiest_route_A": [[8.54, 0.08, 0.0], [5.4, 1.92, 0.0], [1.43, -0.25, 0.39], [2.55, 2.24, 0.39], [3.64, 0.35, 1.73], [5.33, -3.34, 1.73], [6.58, -0.43, 1.92], [7.37, 2.43, 1.92], [4.48, 3.49, 1.95], [4.99, 2.98, 24.25], [3.92, 5.87, 24.27], [6.05, 0.1, 24.27], [3.14, -1.15, 24.47], [1.84, 2.14, 24.47], [3.74, 1.05, 25.81], [1.25, -0.07, 25.81], [13.52, 5.06, 0.0], [10.38, 6.9, 0.0], [6.41, 4.73, 0.39], [7.53, 7.23, 0.39], [8.62, 5.33, 1.73], [10.31, 1.65, 1.73], [11.56, 4.55, 1.92], [12.35, 7.41, 1.92], [9.46, 8.47, 1.95], [9.97, 7.96, 24.25], [8.91, 10.85, 24.27], [11.03, 5.08, 24.27], [8.13, 3.83, 24.47], [6.83, 7.12, 24.47], [8.72, 6.03, 25.81], [6.23, 4.91, 25.81], [1.51, -0.46, 3.39], [2.49, 2.45, 3.4], [4.49, -1.5, 3.4], [5.46, 1.5, 3.41], [8.5, 0.5, 3.41], [5.49, -3.48, 4.93], [3.5, 0.49, 4.94], [7.49, 2.49, 4.98], [6.5, -0.5, 4.98], [4.5, 3.48, 4.99], [1.52, -0.5, 6.53], [4.51, -1.5, 6.53], [2.52, 2.48, 6.54], [5.5, 1.49, 6.54], [8.5, 0.49, 6.54], [0.54, 1.49, 8.08], [3.52, 0.5, 8.11], [2.53, -2.49, 8.1], [6.52, -0.5, 8.12], [4.51, 3.48, 8.13], [1.52, -0.5, 9.68], [4.55, -1.51, 9.65], [5.54, 1.52, 9.63], [2.54, 2.52, 9.7], [8.51, 0.46, 9.67], [0.54, 1.49, 11.15], [2.64, -2.4, 11.18], [3.53, 0.47, 11.18], [4.64, 3.37, 11.35], [6.47, -0.42, 11.27], [2.35, 2.81, 12.7], [3.56, 5.27, 12.7], [1.43, -0.07, 13.06], [4.52, -1.83, 13.07], [6.64, 1.91, 13.43], [3.96, 1.04, 13.77], [6.09, -0.22, 14.87], [4.81, 3.23, 14.85], [1.82, 1.96, 15.09], [-1.0, 1.09, 15.01], [2.93, -1.0, 15.09], [6.88, 1.98, 16.48], [3.98, 1.0, 16.59], [2.96, 4.0, 16.55], [4.95, -1.98, 16.54], [0.95, -0.02, 16.55], [4.95, 3.0, 18.06], [5.96, -0.01, 18.06], [-1.03, 0.99, 18.09], [1.96, 1.99, 18.13], [2.96, -1.0, 18.13], [6.95, 1.99, 19.64], [2.97, 3.98, 19.66], [3.96, 0.99, 19.68], [4.96, -1.99, 19.66], [0.98, -0.01, 19.67], [4.97, 2.99, 21.2], [5.97, 0.0, 21.21], [3.97, 5.97, 21.22], [1.97, 1.99, 21.26], [2.99, -1.0, 21.26], [6.97, 2.01, 22.78], [2.99, 3.96, 22.79], [-0.0, 2.98, 22.8], [3.94, 0.98, 22.81], [1.03, -0.0, 22.81], [6.49, 4.52, 3.39], [7.48, 7.43, 3.39], [9.47, 3.48, 3.4], [10.45, 6.48, 3.41], [13.48, 5.48, 3.41], [10.48, 1.5, 4.93], [8.49, 5.47, 4.94], [12.47, 7.47, 4.98], [11.48, 4.48, 4.99], [9.49, 8.47, 4.99], [6.5, 4.49, 6.53], [9.49, 3.48, 6.53], [7.5, 7.47, 6.52], [10.48, 6.47, 6.54], [13.47, 5.47, 6.55], [5.51, 6.47, 8.09], [8.49, 5.48, 8.09], [7.51, 2.49, 8.09], [11.48, 4.49, 8.15], [9.51, 8.45, 8.13], [6.48, 4.48, 9.67], [9.51, 3.48, 9.67], [10.51, 6.48, 9.65], [7.53, 7.47, 9.65], [13.48, 5.44, 9.7], [5.51, 6.48, 11.18], [7.61, 2.53, 11.15], [8.4, 5.4, 11.17], [9.64, 8.28, 11.34], [11.31, 4.68, 11.37], [7.45, 7.66, 12.72], [8.63, 10.19, 12.7], [6.48, 4.78, 13.01], [9.49, 3.05, 13.11], [11.69, 7.06, 13.48], [9.22, 5.89, 13.51], [11.12, 4.83, 14.83], [9.78, 8.13, 14.82], [6.88, 6.84, 15.01], [4.04, 6.11, 15.01], [7.93, 3.95, 15.04], [11.89, 6.97, 16.5], [8.98, 5.97, 16.5], [7.94, 8.95, 16.52], [9.91, 3.01, 16.53], [5.96, 4.97, 16.53], [9.93, 7.96, 18.05], [10.94, 4.98, 18.06], [3.96, 5.98, 18.1], [6.95, 6.96, 18.1], [7.94, 3.98, 18.1], [11.93, 6.98, 19.65], [7.95, 8.96, 19.66], [8.95, 5.97, 19.65], [9.94, 2.99, 19.66], [5.96, 4.98, 19.67], [9.95, 7.96, 21.2], [10.95, 4.98, 21.21], [8.95, 10.95, 21.22], [6.95, 6.97, 21.26], [7.97, 3.98, 21.26], [11.95, 6.99, 22.79], [7.97, 8.94, 22.79], [4.98, 7.96, 22.8], [8.93, 5.97, 22.8], [6.01, 4.98, 22.81], [5.26, 0.71, 12.34]]}, "run_times": ["search for forms and paths on the learned potential PET-OMAD, 6 runs (164 to 165 atoms): 2 to 460 s each on 8 vCPUs (AMD EPYC, Intel Xeon).", "search for forms and paths on the learned potential PET-OMAD (165 atoms): 1,172 s on 16 vCPUs (Intel Xeon).", "r²SCAN relaxations of forms, paths and saddles in the DFT code, 12 runs (164 to 165 atoms): 311 to 1,168 s each on 16 vCPUs (AMD EPYC, Intel Xeon).", "r²SCAN single point, with a search for lower electronic states, in the DFT code, 12 runs (128 to 165 atoms): 36 to 60 s each on one H100.", "PBEsol stresses of the perfect crystal, for its lattice, in the DFT code (1 atoms): 5 s on 16 vCPUs (AMD EPYC).", "PBEsol single point, with a search for lower electronic states, in the DFT code, 8 runs (128 to 165 atoms): 28 to 46 s each on one H100.", "RPBE stresses of the perfect crystal, for its lattice, in the DFT code (1 atoms): 4 s on 16 vCPUs (AMD EPYC).", "RPBE single point, with a search for lower electronic states, in the DFT code, 8 runs (128 to 165 atoms): 18 to 39 s each on one H100.", "search for forms and paths on the learned potential PET-MAD, 5 runs (128 to 129 atoms): 4 to 582 s each on 8 vCPUs (AMD EPYC, Intel Xeon).", "r²SCAN relaxations of forms, paths and saddles in the DFT code, 3 runs (128 to 129 atoms): 866 to 1,011 s each on 8 vCPUs (Intel Xeon).", "r²SCAN single point, with a search for lower electronic states, in the DFT code (128 atoms): 387 s on 16 vCPUs (AMD EPYC).", "PBEsol single point, with a search for lower electronic states, in the DFT code (128 atoms): 217 s on 16 vCPUs (AMD EPYC).", "RPBE single point, with a search for lower electronic states, in the DFT code (128 atoms): 160 s on 16 vCPUs (AMD EPYC)."]}